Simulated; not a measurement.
{"property": "segregation of a dopant, solute or vacancy to a planar fault", "host": "Si", "host_structure": "diamond-cubic", "fault": "extrinsic stacking fault on (1 1 1)", "guest": "interstitial Cr, at a charge of +1", "series": ["Interstitials at the extrinsic stacking fault on (1 1 1) in diamond-cubic Si"], "definition": "A segregation energy is that of the cell with the guest at a site, less that with it at the reference, 13.0 Å from the fault's middle. A negative one means that the fault binds the guest. The cell has a uniform background of opposite charge, and no free carriers. The record is for this charge alone, which needn't be the stable one.", "method": "r²SCAN, with plane waves and PAW, in a fixed periodic cell of 240 sites, in which the faults lie 31 Å apart and the guest 13.3 Å from its images. The learned potential PET-MAD, which knows no charge, relaxed 17 starts, in the empty spheres and bonds near the fault and far from it. r²SCAN relaxed every atom from 12 starts, among them the potential's lowest forms, shaken and without symmetry. The plane waves faded out smoothly about a cutoff of 480 eV, with Gaussian smearing of 0.01 eV, and energies are taken to zero width. The k-mesh was 2×2×1, shifted off Γ. The DFT code's search for lower electronic states ran on each final structure, and included magnetic ones. HSE06 and PBEsol repeated the main sites as single points on r²SCAN's structures, at 390 and 390 eV. The structures were scaled by 0.998 for PBEsol, which brings the pure host to that functional's own volume. There is no spin–orbit coupling, and no vibration or temperature. Neighbours are listed out to 2.88 Å, or to 1.22 times the nearest one's distance if that is more.", "known_errors": "No segregation energy has been checked against a measurement. Wider or longer cells moved ten guests' energies by 0.003 eV (3%) on average, and at most by 0.019. A search with about three times the starts, and harder shakes, changed one of 32 cases drawn at random by over 0.01 eV: an interstitial H, by 0.08. None of those guests had a lone pair.", "segregation_energy_on_the_lowest_site_found_in_or_beside_the_fault_eV": {"r2SCAN": -0.011, "HSE06": -0.012, "PBEsol": 0.004}, "agreement": "A method is within 0.01 of zero, so the sign is unsure. They span 0.016, or 178% of their mean size.", "sites": [{"height_ang": 0.4, "segregation_energy_eV": {"r2SCAN": -0.011, "HSE06": -0.012, "PBEsol": 0.004}, "r2SCAN": {"neighbours_ang": "3 Si at 2.469, 1 Si at 2.479, 3 Si at 2.741, 3 Si at 2.749", "bader_charge_e": 0.76, "moment_muB": 3.52, "gap_on_a_mesh_that_misses_the_band_edges_eV": 0.83}}, {"height_ang": 3.15, "segregation_energy_eV": {"r2SCAN": 0.423}, "r2SCAN": {"neighbours_ang": "2 Si at 2.304, 6 Si at 2.544", "bader_charge_e": 0.62, "moment_muB": 3.27, "gap_on_a_mesh_that_misses_the_band_edges_eV": 0.52}}, {"height_ang": 3.16, "segregation_energy_eV": {"r2SCAN": 0.014}, "r2SCAN": {"neighbours_ang": "6 Si at 2.589, 6 Si at 2.986", "bader_charge_e": 0.8, "moment_muB": 3.74, "gap_on_a_mesh_that_misses_the_band_edges_eV": 0.84}}, {"height_ang": -12.98, "role": "the reference", "stands_at_eV": 0.0, "r2SCAN": {"neighbours_ang": "4 Si at 2.471, 6 Si at 2.745", "bader_charge_e": 0.76, "moment_muB": 3.51, "gap_on_a_mesh_that_misses_the_band_edges_eV": 0.69}}], "clean_fault_r2SCAN": {"energy_mJ_per_m2": 41.8, "expansion_along_the_normal_ang": 0.036, "volume_for_each_site_ang3": 20.2}, "perfect_crystal_r2SCAN": {"space_group": "Fd-3m (227)", "unstrained_cell_to_which_the_indices_refer": {"a_ang": 5.444, "b_ang": 5.444, "c_ang": 5.444, "alpha": 90.0, "beta": 90.0, "gamma": 90.0}, "bulk_modulus_at_fixed_shape_and_sites_GPa": 97, "unstrained_gap_eV": 0.77}, "structures_r2SCAN": {"about": "The atoms are those nearest the guest, in Å from it, with z along the fault's normal.", "cell_ang": [[11.55, -6.668, 0.0], [0.0, 13.336, 0.0], [0.0, 0.0, 31.47]], "at_a_height_of_0.4_ang": ["Cr 0.000 0.000 0.000", "Si -2.020 1.166 0.812", "Si 0.000 -2.332 0.812", "Si 2.019 1.166 0.812", "Si 0.000 0.000 -2.479", "Si -1.941 -1.120 1.579", "Si 0.000 2.241 1.579", "Si 1.940 -1.121 1.579", "Si 1.941 1.121 -1.591", "Si -1.942 1.121 -1.591", "Si -0.001 -2.242 -1.590"], "at_the_reference": ["Cr 0.000 0.000 0.000", "Si 2.017 1.165 -0.826", "Si 0.001 0.000 2.471", "Si 0.001 -2.329 -0.826", "Si -2.016 1.165 -0.827", "Si 0.001 -2.241 1.582", "Si -1.940 1.121 1.582", "Si 1.941 1.121 1.582", "Si -1.938 -1.119 -1.591", "Si 0.000 2.239 -1.591", "Si 1.939 -1.119 -1.591"]}, "run_times": ["r²SCAN relaxation of the perfect crystal, in the DFT code (2 atoms): 6 s on 8 vCPUs (AMD EPYC).", "r²SCAN relaxation of a fault, with single points of it and of the perfect crystal, in the DFT code (20 atoms): 30 s on 16 vCPUs (AMD EPYC).", "a search of a guest's sites and forms on the learned potential PET-MAD (240 atoms): 232 s on 16 vCPUs (AMD EPYC).", "r²SCAN runs of the wide cell without a guest, in the DFT code, 2 runs (240 atoms): 28 to 51 s each on 16 vCPUs (AMD EPYC).", "r²SCAN relaxation and single point of a guest at one site, in the DFT code, 12 runs (241 atoms): 732 to 4,196 s each on 16 vCPUs (AMD EPYC, Intel Xeon).", "HSE06 single points on r²SCAN's structures, in the DFT code (241 atoms): 83 s on one H100.", "PBEsol search for the perfect crystal's volume, in the DFT code (2 atoms): 4 s on 8 vCPUs (AMD EPYC).", "PBEsol single points on r²SCAN's structures, in the DFT code, 2 runs (241 atoms): 713 to 1,220 s each on 16 vCPUs (Intel Xeon)."]}